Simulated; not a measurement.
{"formula": "La2Rh3Cu", "space_group": "R-3m", "property": "plasma frequency and Fermi velocity", "method": {"name": "r²SCAN", "program": "The DFT code and BoltzTraP2 26.3.1", "known_error": "In our tests on 28 metals, its plasma frequencies missed the measured ones by 13% in the median and were mostly too high, most of all in the magnets Fe and FeSn, at 1.7 and 2.6 times the measured."}, "notes": ["BoltzTraP2 interpolated the bands from 580 irreducible k-points. The sums over the Fermi surface are at 300 K, without spin–orbit coupling. The plasma frequency is Drude's, unscreened. All electrons are taken to have one mean free path λ, which isn't calculated. Correlations that make electrons heavier are left out."], "structure": {"cell": {"a": 5.555, "c": 12.363}, "sites": [["La", "6c", 0, 0, 0.3701], ["Rh", "9d", 0.5, 0, 0.5], ["Cu", "3a", 0, 0, 0]], "relaxed_in": "r²SCAN", "starting_structure": "a guess, made by putting other elements into another crystal's structure, and relaxing or resizing it with learned potentials"}, "values": {"plasma_frequency_eV": 3.64, "rms_fermi_velocity_1e5_m_per_s": 4.15, "resistivity_times_mean_free_path_1e-16_ohm_m2": 16.3, "lowest_plasma_frequency_eV": 3.63, "highest_plasma_frequency_eV": 3.64, "resistivity_times_mean_free_path_along_best_axis_1e-16_ohm_m2": 16.1, "resistivity_times_mean_free_path_along_worst_axis_1e-16_ohm_m2": 16.7}, "ground_state": {"method": "r²SCAN", "program": "dft", "energy_above_hull_meV_per_atom": 11, "magnetic_order": "none"}, "notes_on_the_results": {"notes": ["The plasma frequency is 3.64 eV in the ab plane and 3.63 along c, with a root mean square of 3.64. On their own k-mesh, these sums have 0.54 states per eV and atom at the Fermi level.", "The resistivity times λ is 16.1 × 10⁻¹⁶ Ω m² in the ab plane and 16.7 along c, with a harmonic mean of 16.3."]}, "run_times": {"this_property": ["r²SCAN single point with band energies, 2 runs (6 atoms, 500 k-points): 15 s (bands at 85 k-points) and 22 s (bands at 231 k-points) on 4 vCPUs (AMD EPYC).", "r²SCAN single point with band energies, 3 runs (6 atoms, 500 k-points): from 7 s (bands at 580 k-points) to 11 s (bands at 320 k-points) on 16 vCPUs (AMD EPYC), summing to 28 s.", "BoltzTraP2, band interpolation and Boltzmann transport, 3 runs (6 atoms, 6 bands): from 4 s (85 irreducible k-points) to 5 s (231 irreducible k-points) on 4 vCPUs (AMD EPYC), summing to 13 s.", "Together these used 11 vCPU-minutes."]}}